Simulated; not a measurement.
{"material": "R-3m YOF(0001) on Pmc2₁ ScAlN₂(010) [wurtzite (10-10)]", "family": "junctions of semiconductors and insulators", "design": {"substrate": "ScAlN2", "film": "YOF", "fit": 1}, "method": "One abrupt interface between two stoichiometric slabs in vacuum, at 0 K, with the film strained to the substrate. Indices are on the axes of each space group's standard setting. Each crystal was relaxed beforehand in r²SCAN+rVV10 in VASP. The learned potential PET-MAD ranked its faces and endings, and with D3 chose the arrangement, and but for magnetic metals and some other magnets set the film's thinning and inner displacements and each slab's far face, which DFT holds as they are. r²SCAN+rVV10 in our DFT code (PAW, 480 eV, dipole correction) relaxed up to 6 Å on each side of the interface, and the same atoms of each slab alone, for up to three pairs of endings. The values are those of the pair with the highest work of separation less the cost of its two cuts, which is the potential's less what the bare slabs gain in DFT. Band edges are those of the unstrained bulk crystals in HSE06, plus any spin–orbit shift from r²SCAN in VASP, lined up by the atoms' potentials in each slab's middle, and followed to the interface along any field there.", "check_against_measurements": {"summary": "The valence offsets were compared with published measurements on 103 pairs, whatever face was measured, and the conduction offsets on 40, many of them derived from measured gaps. They were 0.91 and 0.93 eV off (root mean square). Half of the valence offsets were within 0.38 eV, but 19 missed by over 1 eV, and the worst by 3.9 eV. Sorted afterwards, those with a face that is said to be made neutral by a partly filled plane, or with a warning of a field, did no better than predicting no change, and those with a gap of over 6 eV were about 1.2 eV off. The work and the dipole are unchecked. About a fifth of the library was added after this comparison: most of its magnets, ordered alloys and semimetals, every crystal of over 24 atoms, and those with Pr, Nd or a noble gas.", "properties": {"valence offset": {"bar": "missed, with a mean error in a change of 0.92 eV, against a bar of 0.35 and 1.76 for predicting no change", "least_change_taken_as_resolved": "0.95 eV"}, "conduction offset": {"bar": "missed, with a mean error in a change of 0.70 eV, against a bar of 0.35 and 1.42 for predicting no change", "least_change_taken_as_resolved": "0.95 eV"}}}, "known_limit": "Our DFT code often warns that a k-mesh, which is shifted off Γ, lacks the crystal's symmetry. For 107 bulk crystals with that warning, the HSE06 gaps were within 0.1 eV of VASP's. Its effect on the slabs is untested.", "warnings": ["Under this face, ScAlN₂'s ordered cell has planes with unlike shares of Sc and Al, where a random alloy's are alike. So its bare levels and the values belong to this ordering and ending, and needn't be the alloy's.", "ScAlN₂ is a small ordered cell, which stands for a crystal whose mixed atoms are usually disordered. Its gap and band edges may differ from a random one's by a few tenths of an eV.", "Nothing tests how far the two crystals would react in time, or whether this interface could be grown. Other faces, endings or oxygen contents can give very different values."], "caution": "Some of these results are doubtful; see the notes after them.", "substrate": {"formula": "ScAlN2", "space_group": "Pmc2_1", "lattice_lengths_A": [3.322, 5.916, 4.934], "face": "(010)", "cells_in_the_ending": 1, "outer_planes_before_relaxing": "ScN, AlN at 1.0 Å, AlN at 2.8 Å", "on_the_relaxed_bare_face": "each element's outermost atom lies at a depth of 0.0 Å for Sc, 0.0 Å for N and 0.9 Å for Al", "hse06_gap_eV": 4.21, "r2scan_rvv10_gap_without_spin_orbit_coupling_eV": 3.37, "spin_orbit_coupling_included": false, "bare_ionisation_energy_eV": 4.51, "bare_electron_affinity_eV": 0.3}, "film": {"formula": "YOF", "space_group": "R-3m", "lattice_lengths_A": [3.786, 3.786, 18.832], "face": "(0001)", "cells_in_the_ending": 1, "outer_planes_before_relaxing": "F, Y at 1.0 Å, O at 1.6 Å", "on_the_relaxed_bare_face": "each element's outermost atom lies at a depth of 0.0 Å for F, 1.0 Å for Y and 1.5 Å for O", "note": "The lattice lengths are the unstrained crystal's, and the bare levels the strained film's.", "hse06_gap_eV": 6.66, "r2scan_rvv10_gap_without_spin_orbit_coupling_eV": 5.47, "spin_orbit_coupling_included": true, "bare_ionisation_energy_eV": 7.41, "bare_electron_affinity_eV": 0.75}, "fit": "5 cells of YOF(0001) on 4 of ScAlN₂(010), with [10-10] along [100], in 65.6 Å² and 218 atoms; the film is strained by +4.2% and +1.3% in the plane and −2.4% along its normal", "values": {"valence_offset_eV": -2.93, "conduction_offset_eV": -0.48, "work_of_separation_J_per_m2": 1.01, "shortest_distance_across_A": 2.19, "interface_dipole_eV": -0.04, "alignment": "staggered (type II), with the lower conduction edge in YOF and the higher valence edge in ScAlN₂"}, "standard_errors": {}, "definitions": {"valence_offset_eV": "The film's valence edge less the substrate's.", "conduction_offset_eV": "The film's conduction edge less the substrate's.", "work_of_separation_J_per_m2": "The energy to part the interface into two relaxed slabs, with the film still strained.", "shortest_distance_across_A": "The shortest distance between an atom of the substrate and one of the film.", "interface_dipole_eV": "How far joining raises the film's levels against the substrate's, from where a common vacuum level puts them."}, "search": ["the learned potential PET-MAD, with D3's dispersion, relaxed 32 placings, and has a work of separation of 1.24 J/m² for this one", "ScAlN₂ ends, before relaxing and in one cell of its face, in ScN, AlN at 1.0 Å, AlN at 2.8 Å", "YOF ends, before relaxing and in one cell of its face, in F, Y at 1.0 Å, O at 1.6 Å", "ScAlN₂'s indices are on its ordered cell's axes, and its (010) is the (10-10) face of its parent wurtzite"], "other_endings": [], "bonding": "shortest distance across 2.19 Å (F–Sc, the film's atom first); contacts within 1.17 times their covalent radii and 0.7 Å of both atoms' shortest: F–Sc 12.2 per nm² at 2.19–2.61 Å, Y–N 3.1 per nm² at 2.53–3.04 Å", "structure": {"cell_A": [[-6.643, 0.0, 0.0], [-3.322, -9.868, 0.0], [0.0, 0.0, 53.76]], "symbols": "Sc N Al N N Al N Sc Sc N Al N N Al N Sc Sc N Al N N Al N Sc Sc N Al N N Al N Sc Sc N Al N N Al N Sc Sc N Al N N Al N Sc Sc N Al N N Al N Sc Sc N Al N N Al N Sc Sc N Al N N Al N Sc Sc N Al N N Al N Sc Sc N Al N N Al N Sc Sc N Al N N Al N Sc Sc N Al N N Al N Sc Sc N Al N N Al N Sc Sc N Al N N Al N Sc Sc N Al N N Al N Sc F Y O O Y F F Y O O Y F F Y O O Y F F Y O O Y F F Y O O Y F F Y O O Y F F Y O O Y F F Y O O Y F F Y O O Y F F Y O O Y F F Y O O Y F F Y O O Y F F Y O O Y F F Y O O Y F F Y O O Y F", "substrate_atoms": 128, "positions_from_the_learned_potential_A": [[-6.65, -4.96, 6.62], [-6.65, -2.07, 6.64], [-4.99, -2.5, 7.48], [-4.99, -4.42, 7.62], [-4.99, -1.96, 9.29], [-4.99, -0.09, 9.41], [-6.65, -4.63, 10.32], [-6.65, -2.46, 10.36], [-6.64, -4.93, 12.43], [-6.64, -2.16, 12.48], [-4.98, -2.56, 13.41], [-4.98, -4.44, 13.53], [-4.98, -1.97, 15.18], [-4.98, -0.09, 15.3], [-6.64, -4.63, 16.23], [-6.64, -2.46, 16.27], [-6.64, -4.93, 18.35], [-6.64, -2.16, 18.4], [-4.98, -2.56, 19.32], [-4.98, -4.44, 19.44], [-4.98, -1.97, 21.1], [-4.98, -0.09, 21.21], [-6.64, -4.63, 22.14], [-6.64, -2.46, 22.19], [-6.65, -4.92, 24.28], [-6.64, -2.16, 24.29], [-4.98, -2.54, 25.22], [-4.99, -4.42, 25.35], [-4.98, -1.94, 26.98], [-5.01, -0.04, 27.18], [-6.64, -4.69, 28.07], [-6.63, -2.59, 28.03], [-3.33, -4.96, 6.62], [-3.33, -2.07, 6.64], [-1.67, -2.5, 7.48], [-1.67, -4.42, 7.62], [-1.67, -1.96, 9.29], [-1.67, -0.09, 9.41], [-3.33, -4.63, 10.32], [-3.33, -2.46, 10.36], [-3.32, -4.93, 12.43], [-3.32, -2.16, 12.48], [-1.66, -2.56, 13.41], [-1.66, -4.44, 13.53], [-1.66, -1.97, 15.18], [-1.66, -0.09, 15.3], [-3.32, -4.63, 16.23], [-3.32, -2.46, 16.27], [-3.32, -4.93, 18.35], [-3.32, -2.16, 18.4], [-1.66, -2.56, 19.32], [-1.66, -4.44, 19.44], [-1.66, -1.97, 21.1], [-1.66, -0.09, 21.21], [-3.32, -4.63, 22.14], [-3.32, -2.46, 22.19], [-3.32, -4.92, 24.27], [-3.32, -2.17, 24.29], [-1.66, -2.54, 25.21], [-1.66, -4.42, 25.36], [-1.63, -1.93, 26.96], [-1.64, -0.03, 27.18], [-3.34, -4.5, 28.07], [-3.28, -2.39, 28.03], [-3.33, -0.03, 6.62], [-6.65, -7.01, 6.64], [-4.99, -7.44, 7.48], [-4.99, -9.36, 7.62], [-4.99, -6.9, 9.29], [-4.99, -5.02, 9.41], [-6.65, -9.56, 10.32], [-6.65, -7.4, 10.36], [-6.64, -9.86, 12.43], [-6.64, -7.09, 12.48], [-4.98, -7.49, 13.41], [-4.98, -9.37, 13.53], [-4.98, -6.9, 15.18], [-4.98, -5.03, 15.3], [-6.64, -9.56, 16.23], [-6.64, -7.4, 16.27], [-6.64, -9.86, 18.35], [-6.64, -7.09, 18.4], [-4.98, -7.49, 19.32], [-4.98, -9.37, 19.44], [-4.98, -6.9, 21.1], [-4.98, -5.03, 21.21], [-6.64, -9.56, 22.14], [-6.64, -7.4, 22.19], [-6.65, -9.87, 24.27], [-6.65, -7.1, 24.28], [-4.98, -7.5, 25.18], [-5.0, -9.37, 25.34], [-4.98, -6.89, 26.91], [-4.97, -5.0, 27.16], [-6.66, -9.53, 28.13], [-6.61, -7.37, 28.03], [-6.65, -0.03, 6.62], [-3.33, -7.01, 6.64], [-8.31, -7.44, 7.48], [-8.31, -9.36, 7.62], [-8.31, -6.9, 9.29], [-8.31, -5.02, 9.41], [-3.33, -9.56, 10.32], [-3.33, -7.4, 10.36], [-3.32, -9.86, 12.43], [-3.32, -7.09, 12.48], [-8.3, -7.49, 13.41], [-8.3, -9.37, 13.53], [-8.3, -6.9, 15.18], [-8.3, -5.03, 15.3], [-3.32, -9.56, 16.23], [-3.32, -7.4, 16.27], [-3.32, -9.86, 18.35], [-3.32, -7.09, 18.4], [-8.3, -7.49, 19.32], [-8.3, -9.37, 19.44], [-8.3, -6.9, 21.1], [-8.3, -5.03, 21.21], [-3.32, -9.56, 22.14], [-3.32, -7.4, 22.19], [-3.32, -9.86, 24.28], [-3.31, -7.1, 24.28], [-8.3, -7.49, 25.22], [-8.3, -9.36, 25.35], [-8.29, -6.87, 26.97], [-1.68, -4.98, 27.17], [-3.33, -9.42, 28.01], [-3.32, -7.37, 28.02], [-7.13, -5.73, 47.14], [-1.63, -3.76, 46.14], [-6.04, -3.76, 45.6], [-1.64, -3.76, 43.93], [-2.74, -1.78, 43.4], [-7.18, -5.73, 42.38], [-2.76, -5.73, 41.02], [-7.19, -5.73, 40.02], [-1.64, -3.76, 39.49], [-7.19, -5.73, 37.78], [-1.64, -3.76, 37.26], [-6.07, -3.76, 36.25], [-1.7, -3.75, 34.84], [-2.81, -1.77, 33.88], [-7.26, -5.72, 33.33], [-2.83, -5.66, 31.55], [-7.26, -5.75, 31.11], [-1.56, -2.7, 29.58], [-3.81, -7.7, 47.14], [-4.95, -5.73, 46.14], [-2.72, -5.73, 45.6], [-4.96, -5.73, 43.93], [-6.06, -3.76, 43.4], [-3.86, -7.7, 42.38], [-6.08, -7.7, 41.02], [-3.87, -7.7, 40.02], [-4.96, -5.73, 39.49], [-3.87, -7.7, 37.78], [-4.97, -5.73, 37.26], [-2.75, -5.73, 36.25], [-5.02, -5.74, 34.84], [-6.13, -3.79, 33.88], [-3.87, -7.71, 33.35], [-6.2, -7.65, 31.63], [-3.85, -7.82, 31.2], [-4.88, -6.79, 29.55], [-7.13, -1.78, 47.14], [-4.95, -9.68, 46.14], [-9.36, -9.68, 45.6], [-4.96, -9.68, 43.93], [-6.06, -7.7, 43.4], [-7.18, -1.78, 42.38], [-2.76, -1.78, 41.02], [-7.19, -1.78, 40.02], [-4.96, -9.68, 39.49], [-7.19, -1.78, 37.78], [-4.97, -9.68, 37.26], [-9.4, -9.68, 36.25], [-4.96, -9.68, 34.86], [-6.12, -7.72, 33.88], [-7.2, -1.78, 33.35], [-2.91, -1.85, 31.62], [-7.16, -1.67, 31.22], [-4.93, -9.7, 30.53], [-7.13, -9.67, 47.14], [-8.27, -7.71, 46.14], [-6.04, -7.7, 45.6], [-8.29, -7.7, 43.93], [-2.74, -5.73, 43.4], [-7.18, -9.68, 42.38], [-9.4, -9.68, 41.02], [-7.19, -9.68, 40.02], [-8.29, -7.7, 39.49], [-7.19, -9.68, 37.78], [-8.29, -7.7, 37.26], [-6.07, -7.7, 36.25], [-8.31, -7.71, 34.85], [-2.81, -5.7, 33.88], [-7.14, -9.67, 33.34], [-9.27, -9.68, 31.65], [-7.12, -9.66, 30.99], [-8.35, -7.45, 29.85], [-3.81, -3.75, 47.14], [-4.95, -1.79, 46.14], [-2.72, -1.78, 45.6], [-4.96, -1.78, 43.93], [-9.38, -9.68, 43.4], [-3.86, -3.76, 42.38], [-6.08, -3.76, 41.02], [-3.87, -3.76, 40.02], [-4.96, -1.78, 39.49], [-3.87, -3.76, 37.78], [-4.97, -1.78, 37.26], [-2.75, -1.78, 36.25], [-4.99, -1.78, 34.84], [-9.35, -9.67, 33.93], [-3.94, -3.78, 33.33], [-6.15, -3.84, 31.56], [-3.94, -3.75, 31.1], [-5.13, -2.04, 29.84]], "relaxed_positions_A": [[-6.65, -4.96, 6.62], [-6.65, -2.07, 6.64], [-4.99, -2.5, 7.48], [-4.99, -4.42, 7.62], [-4.99, -1.96, 9.29], [-4.99, -0.09, 9.41], [-6.65, -4.63, 10.32], [-6.65, -2.46, 10.36], [-6.64, -4.93, 12.43], [-6.64, -2.16, 12.48], [-4.98, -2.56, 13.41], [-4.98, -4.44, 13.53], [-4.98, -1.97, 15.18], [-4.98, -0.09, 15.3], [-6.64, -4.63, 16.23], [-6.64, -2.46, 16.27], [-6.64, -4.93, 18.35], [-6.64, -2.16, 18.4], [-4.98, -2.56, 19.32], [-4.98, -4.44, 19.44], [-4.98, -1.97, 21.1], [-4.98, -0.09, 21.21], [-6.64, -4.63, 22.14], [-6.64, -2.46, 22.19], [-6.65, -4.93, 24.28], [-6.64, -2.16, 24.3], [-4.98, -2.55, 25.22], [-4.99, -4.43, 25.37], [-4.98, -1.96, 26.99], [-5.02, -0.06, 27.2], [-6.65, -4.75, 28.12], [-6.63, -2.62, 28.0], [-3.33, -4.96, 6.62], [-3.33, -2.07, 6.64], [-1.67, -2.5, 7.48], [-1.67, -4.42, 7.62], [-1.67, -1.96, 9.29], [-1.67, -0.09, 9.41], [-3.33, -4.63, 10.32], [-3.33, -2.46, 10.36], [-3.32, -4.93, 12.43], [-3.32, -2.16, 12.48], [-1.66, -2.56, 13.41], [-1.66, -4.44, 13.53], [-1.66, -1.97, 15.18], [-1.66, -0.09, 15.3], [-3.32, -4.63, 16.23], [-3.32, -2.46, 16.27], [-3.32, -4.93, 18.35], [-3.32, -2.16, 18.4], [-1.66, -2.56, 19.32], [-1.66, -4.44, 19.44], [-1.66, -1.97, 21.1], [-1.66, -0.09, 21.21], [-3.32, -4.63, 22.14], [-3.32, -2.46, 22.19], [-3.33, -4.92, 24.27], [-3.32, -2.16, 24.3], [-1.66, -2.55, 25.2], [-1.67, -4.43, 25.38], [-1.63, -1.95, 26.96], [-1.64, -0.05, 27.2], [-3.35, -4.52, 28.12], [-3.28, -2.41, 28.02], [-3.33, -0.03, 6.62], [-6.65, -7.01, 6.64], [-4.99, -7.44, 7.48], [-4.99, -9.36, 7.62], [-4.99, -6.9, 9.29], [-4.99, -5.02, 9.41], [-6.65, -9.56, 10.32], [-6.65, -7.4, 10.36], [-6.64, -9.86, 12.43], [-6.64, -7.09, 12.48], [-4.98, -7.49, 13.41], [-4.98, -9.37, 13.53], [-4.98, -6.9, 15.18], [-4.98, -5.03, 15.3], [-6.64, -9.56, 16.23], [-6.64, -7.4, 16.27], [-6.64, -9.86, 18.35], [-6.64, -7.09, 18.4], [-4.98, -7.49, 19.32], [-4.98, -9.37, 19.44], [-4.98, -6.9, 21.1], [-4.98, -5.03, 21.21], [-6.64, -9.56, 22.14], [-6.64, -7.4, 22.19], [-6.65, -9.87, 24.27], [-6.65, -7.09, 24.29], [-4.98, -7.51, 25.17], [-5.0, -9.38, 25.37], [-4.97, -6.91, 26.91], [-4.96, -5.02, 27.17], [-6.68, -9.56, 28.24], [-6.6, -7.33, 28.01], [-6.65, -0.03, 6.62], [-3.33, -7.01, 6.64], [-8.31, -7.44, 7.48], [-8.31, -9.36, 7.62], [-8.31, -6.9, 9.29], [-8.31, -5.02, 9.41], [-3.33, -9.56, 10.32], [-3.33, -7.4, 10.36], [-3.32, -9.86, 12.43], [-3.32, -7.09, 12.48], [-8.3, -7.49, 13.41], [-8.3, -9.37, 13.53], [-8.3, -6.9, 15.18], [-8.3, -5.03, 15.3], [-3.32, -9.56, 16.23], [-3.32, -7.4, 16.27], [-3.32, -9.86, 18.35], [-3.32, -7.09, 18.4], [-8.3, -7.49, 19.32], [-8.3, -9.37, 19.44], [-8.3, -6.9, 21.1], [-8.3, -5.03, 21.21], [-3.32, -9.56, 22.14], [-3.32, -7.4, 22.19], [-3.32, -9.86, 24.28], [-3.32, -7.09, 24.29], [-8.3, -7.5, 25.21], [-8.3, -9.37, 25.38], [-8.29, -6.89, 26.97], [-1.7, -5.01, 27.18], [-3.33, -9.47, 28.08], [-3.32, -7.41, 27.99], [-7.12, -5.72, 47.06], [-1.62, -3.75, 46.05], [-6.03, -3.75, 45.52], [-1.63, -3.75, 43.84], [-2.73, -1.78, 43.31], [-7.17, -5.72, 42.3], [-2.75, -5.72, 40.93], [-7.18, -5.72, 39.93], [-1.63, -3.75, 39.41], [-7.18, -5.72, 37.69], [-1.63, -3.75, 37.17], [-6.06, -3.75, 36.17], [-1.69, -3.74, 34.79], [-2.82, -1.75, 33.77], [-7.26, -5.7, 33.27], [-2.83, -5.66, 31.52], [-7.27, -5.72, 31.02], [-1.53, -2.69, 29.55], [-3.8, -7.69, 47.06], [-4.94, -5.73, 46.05], [-2.71, -5.72, 45.52], [-4.95, -5.72, 43.84], [-6.05, -3.75, 43.31], [-3.85, -7.7, 42.3], [-6.07, -7.7, 40.93], [-3.86, -7.7, 39.93], [-4.95, -5.72, 39.41], [-3.86, -7.7, 37.69], [-4.96, -5.72, 37.17], [-2.74, -5.72, 36.17], [-5.01, -5.73, 34.8], [-6.13, -3.79, 33.8], [-3.87, -7.71, 33.29], [-6.23, -7.61, 31.55], [-3.81, -7.82, 31.15], [-4.85, -6.81, 29.52], [-7.12, -1.77, 47.06], [-4.94, -9.67, 46.05], [-9.35, -9.67, 45.52], [-4.95, -9.67, 43.84], [-6.05, -7.7, 43.31], [-7.17, -1.78, 42.3], [-2.75, -1.78, 40.93], [-7.18, -1.78, 39.93], [-4.95, -9.67, 39.41], [-7.18, -1.78, 37.69], [-4.96, -9.67, 37.17], [-9.39, -9.67, 36.17], [-4.92, -9.67, 34.82], [-6.14, -7.72, 33.78], [-7.19, -1.77, 33.28], [-2.95, -1.85, 31.53], [-7.12, -1.65, 31.15], [-4.93, -9.68, 30.63], [-7.12, -9.67, 47.06], [-8.26, -7.7, 46.05], [-6.03, -7.7, 45.52], [-8.28, -7.7, 43.84], [-2.73, -5.72, 43.31], [-7.17, -9.67, 42.3], [-9.39, -9.67, 40.93], [-7.18, -9.67, 39.93], [-8.28, -7.7, 39.41], [-7.18, -9.67, 37.69], [-8.28, -7.7, 37.17], [-6.06, -7.7, 36.17], [-8.31, -7.68, 34.81], [-2.81, -5.68, 33.8], [-7.13, -9.67, 33.34], [-9.21, -9.67, 31.59], [-7.13, -9.65, 30.72], [-8.39, -7.46, 29.83], [-3.8, -3.75, 47.06], [-4.94, -1.78, 46.05], [-2.71, -1.78, 45.52], [-4.95, -1.78, 43.84], [-9.37, -9.67, 43.31], [-3.85, -3.75, 42.3], [-6.07, -3.75, 40.93], [-3.86, -3.75, 39.93], [-4.95, -1.78, 39.41], [-3.86, -3.75, 37.69], [-4.96, -1.78, 37.17], [-2.74, -1.78, 36.17], [-4.99, -1.79, 34.8], [-9.32, -9.67, 33.85], [-3.93, -3.78, 33.27], [-6.15, -3.82, 31.52], [-3.95, -3.76, 31.01], [-5.14, -2.04, 29.8]], "largest_force_eV_per_A": 0.053}, "notes_on_the_results": {"warnings": ["The joined cell has rearranged, moving an atom of F in YOF by 1.2 Å, and another search could end elsewhere."]}, "run_times": ["structure search with the learned potential PET-MAD and D3 (218 atoms): 474 s on 16 vCPUs (AMD EPYC).", "r²SCAN+rVV10 potentials and edges of a bulk crystal in our DFT code, 2 runs (6 to 8 atoms): 4 to 11 s each on 16 vCPUs (AMD EPYC).", "HSE06 band edges of a bulk crystal in our DFT code, 2 runs (6 to 8 atoms): 5 to 9 s each on 16 vCPUs (AMD EPYC).", "r²SCAN+rVV10 relaxation of a slab in our DFT code, 3 runs (90 to 218 atoms): 91 to 1,370 s each on 16 vCPUs (AMD EPYC, Intel Xeon).", "r²SCAN+rVV10 single point of a slab in our DFT code, 3 runs (90 to 218 atoms): 56 to 233 s each on 16 vCPUs (AMD EPYC, Intel Xeon)."]}